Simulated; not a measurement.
{"reaction": "GaH(C2H5)2 + H2 → GaH2(C2H5) + C2H6", "what": "Hydrogenolysis in the gas: one H of H2 takes the place of C2H5 on Ga, and that leaves with the other.", "about": "One reaction of two uncharged molecules in the gas. The first is a precursor for atomic layer or chemical vapour deposition, a fragment of one or the product of its earlier exchanges, and the other a co-reactant, etchant, by-product or radical that it may meet. Such reactions run where doses overlap, and are only analogues of those on a surface. The reaction was listed by rule, so the same pair may react faster in another way, and its molecules may never have been made. Each is taken as a monomer, though some, such as BH3 and many of Al's, dimerise. Formulas show which atoms are joined, and no multiple bonds.", "method": {"program": "PySCF 2.15.1, in Gaussian basis sets with density fitting. Elements beyond Kr have scalar-relativistic core potentials, and lighter ones no relativity.", "search": "The learned potential OrbMol-v2 searched each molecule's shapes, conformers and spins. It sought the path from random guesses with the bonds half made, and by drawing the free molecules together, and followed each saddle down on both sides. Isomers of one complex are taken to interconvert freely.", "structures": "The lowest few forms of each molecule and the lowest path's saddles were relaxed in ωB97X-D3(BJ), in def2-TZVP with def2-SVP on C and H. So were that path's intermediates, and the reactants' complex and the deepest one where the potential binds them by over 34 kJ/mol, in one whole spin. That functional also gave the harmonic vibrations (by finite differences), the dipoles, the Mayer bond orders and the Hirshfeld charges, whose free atoms are spherical, spin-restricted Hartree–Fock ones.", "energies": "Single points on those structures in def2-TZVPD, with no counterpoise correction. ωB97M-V is the main method, and each molecule has the spin that is lowest in it. Open shells are unrestricted, and so is a singlet saddle, pair's complex or molecule with a partly filled d shell, where ωB97X-D3(BJ) finds that lower. Those states were tested for stability only in that functional, from which the others start. The d⁰ molecules of Cr, Ru and Os were tested too, unless a doubt says otherwise, but are taken as open shells only where all four functionals prefer that by 8 kJ/mol or more, since exact exchange favours it. Other singlet molecules are restricted and untested. r²SCAN has no exact exchange, and usually puts barriers too low. Spin–orbit coupling is left out, but for the levels of free O, OH and halogen atoms, which are from separate first-order PBE0 runs in our DFT code.", "CCSD(T)": "On restricted Hartree–Fock orbitals with a frozen core, in def2-TZVPP, plus MP2's change on going to def2-QZVPP. It isn't extrapolated to a complete basis. Transition metals' outer s and p shells, and the d shells of Ga to Br and In to I, are correlated in these valence bases with no counterpoise correction, which overbinds their saddles and complexes (by up to 26 kJ/mol, or 39%, in a few tests in MP2).", "thermal_terms": "Ideal gases at 1 bar, of rigid rotors with unscaled harmonic vibrations, each in one conformer. The entropy of modes under about 100 cm⁻¹ is damped by Grimme's formula. All the methods share these terms.", "rates": "Transition-state theory from the free reactants over each saddle, with Eckart's tunnelling. That is in series with their meeting, as hard spheres 5 Å across, and with the products' parting, by detailed balance with such a meeting (or for a single product, with its falling apart at kT/h). They're forward rates, in the limit of high pressure, with any complex in a steady state. An error of 10 kJ/mol changes one eightfold at 300 °C. The shared entropies' error can be tenfold too, and isn't in the spread."}, "known_errors": ["Against measurements on small molecules, ωB97M-V missed three of our five marks. Its reaction enthalpies are off by 7 kJ/mol on average (8%) in 27 cases with no transition metal, which passed, and by 20 (24%) in 14 with one, which missed. Its 16 rates of abstraction are off threefold on average, which passed. Its 12 other rates are off twentyfold, and their changes between like cases by 106%, which missed. The worst are its only two of transition metals: Ti(NMe2)4 with NH3 is ten million times too slow, for no known reason, and Fe(CO)4 with H2, which changes spin, 20,000 times too fast. Its 20 activation energies are off by 7 kJ/mol (42%), which missed. In that order CCSD(T), which lacks that Ti case, is off by 6%, 16%, elevenfold, eightfold and 21%. Four more cases have no calculated rate. Nearly all the rates are of silanes and germanes, and none is of Mo, W, Ru, Rh or Ir, nor of an exchange between centres, a silylation, an addition to an oxo or a transfer of O.", "In 47 random cases with a rate, most of them small, a separate search from other random starts gave one over ten times higher in 1 (2%), by 300,000 times, and over ten times lower in 2.", "DFT refines only the potential's lowest saddle for a stage, unless that fails. "], "molecules": {"GaH(C2H5)2": {"spin": "singlet", "reacting_bonds": ["Ga–C 1.97 Å, order 1.01"], "charges_e": ["Ga +0.46"], "dipole_D": 0.68, "symmetry_number": 1}, "H2": {"spin": "singlet", "reacting_bonds": ["H–H 0.76 Å, order 1.00"], "dipole_D": 0.0, "symmetry_number": 2}, "GaH2(C2H5)": {"spin": "singlet", "reacting_bonds": ["Ga–H 1.57 Å, order 0.95"], "charges_e": ["Ga +0.42"], "dipole_D": 0.78, "symmetry_number": 1}, "C2H6": {"spin": "singlet", "reacting_bonds": ["H–C 1.10 Å, order 0.98"], "dipole_D": 0.0, "symmetry_number": 6}}, "reaction_enthalpy_at_298_K_kJ_mol": {"ωB97M-V": -31.1, "PW6B95-D3(BJ)": -32.5, "PBE0-D3(BJ)": -31.5, "r²SCAN-D4": -28.4, "CCSD(T)": -24.6, "range": "7.9 kJ/mol, 27% of their mean size", "signs": "agree"}, "of_which_zero_point_kJ_mol": 17.0, "reaction_entropy_at_298_K_J_mol_K": 28.6, "ωB97M-V_reaction_free_energy_at_1_bar_kJ_mol": {"100 °C": -42.3, "200 °C": -45.4, "300 °C": -48.3, "400 °C": -51.0}, "paths": [{"whole_spin": "singlet", "tries": 160, "path": "The lowest found. A lower one may exist.", "stages": [{"saddle_between": "the reactants' complex and the products' complex, by descents on the potential, whose saddle is like this one", "imaginary_mode_cm-1": "1482i", "enthalpy_over_the_free_reactants_at_298_K_kJ_mol": {"ωB97M-V": 126.7, "PW6B95-D3(BJ)": 123.5, "PBE0-D3(BJ)": 109.5, "r²SCAN-D4": 104.8, "CCSD(T)": 126.6, "range": "21.9 kJ/mol, 19% of their mean size", "signs": "agree"}, "of_which_zero_point_kJ_mol": 13.5, "entropy_at_298_K_J_mol_K": -123.4, "parting": ["Ga–C 2.20 Å, order 0.58", "H–H 1.06 Å, order 0.39"], "forming": ["Ga–H 1.79 Å, order 0.47", "H–C 1.51 Å, order 0.28"], "other_bonds_between_the_two": ["Ga–H 1.68 Å, order 0.31"], "charge_on_the_first_reactants_atoms_e": 0.02, "structure_Å": "Ga 0.00 0.00 0.00; C 1.24 -0.96 1.18; H 1.75 -1.74 0.60; H 0.64 -1.48 1.95; C 2.26 -0.03 1.85; H 2.96 -0.58 2.50; H 1.77 0.73 2.47; H 2.87 0.51 1.10; C -0.54 1.93 0.90; H -0.85 1.44 1.84; H 0.23 2.66 1.22; C -1.71 2.62 0.21; H -2.54 1.92 0.03; H -2.11 3.46 0.80; H -1.42 3.02 -0.77; H -1.21 -0.41 -0.89; H 0.43 1.61 -0.20; H 0.98 1.13 -0.98"}]}], "rates": {"°C": [100, 200, 300, 400], "log10_rate_constant_cm3_per_molecule_and_s": {"ωB97M-V": [-29.8, -26.2, -23.9, -22.1], "PW6B95-D3(BJ)": [-29.3, -25.9, -23.6, -21.9], "PBE0-D3(BJ)": [-27.4, -24.3, -22.3, -20.8], "r²SCAN-D4": [-26.7, -23.8, -21.9, -20.4], "CCSD(T)": [-29.8, -26.2, -23.8, -22.1], "range": [3.1, 2.4, 2.0, 1.7]}, "ωB97M-V_log10_chance_per_collision": [-21.0, -17.5, -15.1, -13.5], "ωB97M-V_limited_at_300_°C_by": "a saddle", "ωB97M-V_tunnelling_factor_at_the_highest_saddle": [6.5, 2.7, 1.9, 1.6]}, "run_times": ["search over shapes, conformers and spins, with the learned potential OrbMol-v2, 4 runs (2 to 16 atoms): 12 to 64 s each on 4 vCPUs (AMD EPYC, Intel Xeon).", "ωB97X-D3(BJ) relaxations and vibrations, and single points in four functionals, in PySCF (16 atoms): 351 s on 8 vCPUs (AMD EPYC).", "ωB97X-D3(BJ) relaxations and vibrations, and single points in four functionals, in PySCF, 3 runs (2 to 10 atoms): 8 to 163 s each on 4 vCPUs (AMD EPYC).", "search for a reaction's path, with the learned potential OrbMol-v2, 2 runs (18 atoms): 304 to 409 s each on 16 vCPUs (AMD EPYC, Intel Xeon).", "ωB97X-D3(BJ) saddle search and vibrations, and single points in four functionals, in PySCF (18 atoms): 410 s on 8 vCPUs (AMD EPYC).", "CCSD(T) in a triple-zeta basis, and MP2 in that and a quadruple-zeta one, in PySCF, 2 runs (16 to 18 atoms): 986 to 1,617 s each on 16 vCPUs (AMD EPYC).", "CCSD(T) in a triple-zeta basis, and MP2 in that and a quadruple-zeta one, in PySCF, 2 runs (2 to 8 atoms): 4 to 32 s each on 4 vCPUs (AMD EPYC, Intel Xeon).", "CCSD(T) in a triple-zeta basis, and MP2 in that and a quadruple-zeta one, in PySCF (10 atoms): 222 s on 8 vCPUs (AMD EPYC)."]}